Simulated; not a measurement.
{"series": "Wet etching by H₃PO₄ with H₃O⁺, with 3 further water molecules: SiF₃ bound to SiH₃ through a bridge", "what_changes": "the bridge", "about": "These values are gathered from the members' own records, and the series may have further members that aren't given here. A pair of members is compared in the methods that have both. The methods disagree on it if two put it in opposite orders, each by more than any stated margin, and it's otherwise too close to tell if one is within that margin. Signs are counted likewise. A percentage is null where the mean size is within the margin. Agreement between methods doesn't show that they're right.", "quantities": [{"quantity": "the free-energy barrier at 25 °C, in kJ/mol, as the largest rise from the separate reactants, their complex or an intermediate", "methods_and_checks": ["Each cluster is a free molecule, whose name gives the bond that breaks after a dash, or as atoms 1 and 2 of its SMILES, and one step's rate isn't a film's etch rate. The functionals' values are def2-TZVPD single points by PySCF 2.15.1, in SMD water unless another continuum is named, on B3LYP-D4's structures, which a learned potential proposed, and with B3LYP-D4's vibrations. Any CCSD(T) is Psi4 1.11's DLPNO, with MP2's correction to the basis limit and ωB97M-V's solvation. The separate reactants are the cluster alone, and the etchant with its waters, each at 1 mol/L but for water, which is pure. Every method's barrier is along the path whose top is the lowest found by ωB97M-V, though it may start from a minimum beside that path, and every method's highest free energy is on that same path, which needn't be the lowest by the other methods. These calculations missed their check against measurements. ωB97M-V's barriers are 13 kJ/mol (17%) off on average for molecules in water, and order 49 of 53 clearly different pairs rightly, but its differences are about as far off as the measured ones are large. Against films' etch rates it's 27 kJ/mol (30%) off for Si, Ge and their compounds, and 44 (54%) too low for metals' oxides. It orders only 24 of 35 clear pairs of films rightly, and wrongly makes nitride faster than silica in dilute HF, and Ge slower than Si in H₂O₂.", "The etchant's parts start together, and the cost of bringing them together from a dilute bath is left out."], "members": [{"member": "SiF₃–OSiH₃", "note": "Associative. Its zero leaves out the coming together of H₃PO₄ and H₃O⁺ from a dilute bath, whose free energy is +10 kJ/mol by ωB97M-V at 1 mol/L, from three waters round each. Its record lists a doubt.", "ωB97M-V": 66.5, "PBE0-D3(BJ)": 61.6, "r²SCAN-D4": 60.2, "LC-ωPBE-D3(BJ)": 67.1, "ωB97M-V in C-PCM": 87.1}, {"member": "SiF₃–NHSiH₃", "note": "Associative. Its zero leaves out the coming together of H₃PO₄ and H₃O⁺ from a dilute bath, whose free energy is +10 kJ/mol by ωB97M-V at 1 mol/L, from three waters round each.", "ωB97M-V": 53.8, "PBE0-D3(BJ)": 54.6, "r²SCAN-D4": 53.1, "LC-ωPBE-D3(BJ)": 59.1, "ωB97M-V in C-PCM": 71.5}, {"member": "SiF₃–N(SiH₃)₂", "note": "Associative. Its zero leaves out the coming together of H₃PO₄ and H₃O⁺ from a dilute bath, whose free energy is +10 kJ/mol by ωB97M-V at 1 mol/L, from three waters round each.", "ωB97M-V": 49.3, "PBE0-D3(BJ)": 48.7, "r²SCAN-D4": 46.6, "LC-ωPBE-D3(BJ)": 49.0, "ωB97M-V in C-PCM": 64.5}], "agreement": {"margin": 4.0, "all methods": {"on_each_member's_sign": {"agree": 3, "disagree": 0}, "on_each_pair's_order": {"agree": 3, "disagree": 0}}, "PBE0-D3(BJ) against ωB97M-V": {"on_each_member's_sign": {"agree": 3, "disagree": 0}, "on_each_pair's_order": {"agree": 3, "disagree": 0}, "mean_difference": -1.57, "mean_absolute_difference_as_percent_of_the_mean_size": 3.7, "mean_absolute_difference_in_changes_between_members_as_percent_of_their_mean_size": 33.1}, "r²SCAN-D4 against ωB97M-V": {"on_each_member's_sign": {"agree": 3, "disagree": 0}, "on_each_pair's_order": {"agree": 3, "disagree": 0}, "mean_difference": -3.23, "mean_absolute_difference_as_percent_of_the_mean_size": 5.7, "mean_absolute_difference_in_changes_between_members_as_percent_of_their_mean_size": 32.6}, "LC-ωPBE-D3(BJ) against ωB97M-V": {"on_each_member's_sign": {"agree": 3, "disagree": 0}, "on_each_pair's_order": {"agree": 3, "disagree": 0}, "mean_difference": 1.87, "mean_absolute_difference_as_percent_of_the_mean_size": 3.7, "mean_absolute_difference_in_changes_between_members_as_percent_of_their_mean_size": 32.6}, "ωB97M-V in C-PCM against ωB97M-V": {"on_each_member's_sign": {"agree": 3, "disagree": 0}, "on_each_pair's_order": {"agree": 3, "disagree": 0}, "mean_difference": 17.8, "mean_absolute_difference_as_percent_of_the_mean_size": 31.5, "mean_absolute_difference_in_changes_between_members_as_percent_of_their_mean_size": 31.4}}}, {"quantity": "the path's highest free energy above the separate reactants at 25 °C, in kJ/mol", "methods_and_checks": ["Each cluster is a free molecule, whose name gives the bond that breaks after a dash, or as atoms 1 and 2 of its SMILES, and one step's rate isn't a film's etch rate. The functionals' values are def2-TZVPD single points by PySCF 2.15.1, in SMD water unless another continuum is named, on B3LYP-D4's structures, which a learned potential proposed, and with B3LYP-D4's vibrations. Any CCSD(T) is Psi4 1.11's DLPNO, with MP2's correction to the basis limit and ωB97M-V's solvation. The separate reactants are the cluster alone, and the etchant with its waters, each at 1 mol/L but for water, which is pure. Every method's barrier is along the path whose top is the lowest found by ωB97M-V, though it may start from a minimum beside that path, and every method's highest free energy is on that same path, which needn't be the lowest by the other methods. These calculations missed their check against measurements. ωB97M-V's barriers are 13 kJ/mol (17%) off on average for molecules in water, and order 49 of 53 clearly different pairs rightly, but its differences are about as far off as the measured ones are large. Against films' etch rates it's 27 kJ/mol (30%) off for Si, Ge and their compounds, and 44 (54%) too low for metals' oxides. It orders only 24 of 35 clear pairs of films rightly, and wrongly makes nitride faster than silica in dilute HF, and Ge slower than Si in H₂O₂.", "The etchant's parts start together, and the cost of bringing them together from a dilute bath is left out."], "members": [{"member": "SiF₃–OSiH₃", "ωB97M-V": 66.5, "PBE0-D3(BJ)": 61.6, "r²SCAN-D4": 60.2, "LC-ωPBE-D3(BJ)": 67.1, "ωB97M-V in C-PCM": 87.1}, {"member": "SiF₃–NHSiH₃", "ωB97M-V": 46.0, "PBE0-D3(BJ)": 42.3, "r²SCAN-D4": 40.0, "LC-ωPBE-D3(BJ)": 45.4, "ωB97M-V in C-PCM": 71.5}, {"member": "SiF₃–N(SiH₃)₂", "ωB97M-V": 49.3, "PBE0-D3(BJ)": 48.7, "r²SCAN-D4": 46.6, "LC-ωPBE-D3(BJ)": 49.0, "ωB97M-V in C-PCM": 64.5}], "agreement": {"margin": 4.0, "all methods": {"on_each_member's_sign": {"agree": 3, "disagree": 0}, "on_each_pair's_order": {"agree": 2, "disagree": 1}}, "PBE0-D3(BJ) against ωB97M-V": {"on_each_member's_sign": {"agree": 3, "disagree": 0}, "on_each_pair's_order": {"agree": 2, "disagree": 0, "too_close_to_tell": 1}, "mean_difference": -3.07, "mean_absolute_difference_as_percent_of_the_mean_size": 5.7, "mean_absolute_difference_in_changes_between_members_as_percent_of_their_mean_size": 21.0}, "r²SCAN-D4 against ωB97M-V": {"on_each_member's_sign": {"agree": 3, "disagree": 0}, "on_each_pair's_order": {"agree": 2, "disagree": 0, "too_close_to_tell": 1}, "mean_difference": -5.0, "mean_absolute_difference_as_percent_of_the_mean_size": 9.3, "mean_absolute_difference_in_changes_between_members_as_percent_of_their_mean_size": 17.6}, "LC-ωPBE-D3(BJ) against ωB97M-V": {"on_each_member's_sign": {"agree": 3, "disagree": 0}, "on_each_pair's_order": {"agree": 2, "disagree": 0, "too_close_to_tell": 1}, "mean_difference": -0.1, "mean_absolute_difference_as_percent_of_the_mean_size": 0.9, "mean_absolute_difference_in_changes_between_members_as_percent_of_their_mean_size": 5.9}, "ωB97M-V in C-PCM against ωB97M-V": {"on_each_member's_sign": {"agree": 3, "disagree": 0}, "on_each_pair's_order": {"agree": 2, "disagree": 0, "too_close_to_tell": 1}, "mean_difference": 20.4, "mean_absolute_difference_as_percent_of_the_mean_size": 37.9, "mean_absolute_difference_in_changes_between_members_as_percent_of_their_mean_size": 50.2}}}]}